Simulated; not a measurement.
{"material": "Pnma YFeO₃(001) on Fm-3m AgCl(110)", "family": "junctions of semiconductors and insulators", "design": {"substrate": "AgCl", "film": "YFeO3", "fit": 1}, "method": "One abrupt interface between two stoichiometric slabs in vacuum, at 0 K, with the film strained to the substrate. Indices are on the axes of each space group's standard setting. Each crystal was relaxed beforehand in r²SCAN+rVV10 in VASP. The learned potential PET-MAD ranked its faces and endings, and with D3 chose the arrangement, and but for magnetic metals and some other magnets set the film's thinning and inner displacements and each slab's far face, which DFT holds as they are. r²SCAN+rVV10 in our DFT code (PAW, 480 eV, dipole correction) relaxed up to 6 Å on each side of the interface, and the same atoms of each slab alone, for up to three pairs of endings. The values are those of the pair with the highest work of separation less the cost of its two cuts, which is the potential's less what the bare slabs gain in DFT. Band edges are those of the unstrained bulk crystals in HSE06, plus any spin–orbit shift from r²SCAN in VASP, lined up by the atoms' potentials in each slab's middle, and followed to the interface along any field there.", "check_against_measurements": {"summary": "The valence offsets were compared with published measurements on 103 pairs, whatever face was measured, and the conduction offsets on 40, many of them derived from measured gaps. They were 0.91 and 0.93 eV off (root mean square). Half of the valence offsets were within 0.38 eV, but 19 missed by over 1 eV, and the worst by 3.9 eV. Sorted afterwards, those with a face that is said to be made neutral by a partly filled plane, or with a warning of a field, did no better than predicting no change, and those with a gap of over 6 eV were about 1.2 eV off. The work and the dipole are unchecked. About a fifth of the library was added after this comparison: most of its magnets, ordered alloys and semimetals, every crystal of over 24 atoms, and those with Pr, Nd or a noble gas.", "properties": {"valence offset": {"bar": "missed, with a mean error in a change of 0.92 eV, against a bar of 0.35 and 1.76 for predicting no change", "least_change_taken_as_resolved": "0.95 eV"}, "conduction offset": {"bar": "missed, with a mean error in a change of 0.70 eV, against a bar of 0.35 and 1.42 for predicting no change", "least_change_taken_as_resolved": "0.95 eV"}}}, "known_limit": "Our DFT code often warns that a k-mesh, which is shifted off Γ, lacks the crystal's symmetry. For 107 bulk crystals with that warning, the HSE06 gaps were within 0.1 eV of VASP's. Its effect on the slabs is untested.", "warnings": ["HSE06 can miss a magnet's gap by over 1 eV. It makes those of iron(III)'s and chromium(III)'s oxides too wide, and those of manganese(II)'s compounds too narrow.", "Nothing tests how far the two crystals would react in time, or whether this interface could be grown. Other faces, endings or oxygen contents can give very different values."], "substrate": {"formula": "AgCl", "space_group": "Fm-3m", "lattice_lengths_A": [5.502, 5.502, 5.502], "face": "(110)", "cells_in_the_ending": 1, "outer_planes_before_relaxing": "AgCl, AgCl at 1.9 Å", "on_the_relaxed_bare_face": "each element's outermost atom lies at a depth of 0.0 Å for Cl and 0.5 Å for Ag", "hse06_gap_eV": 2.36, "r2scan_rvv10_gap_without_spin_orbit_coupling_eV": 1.42, "spin_orbit_coupling_included": true, "bare_ionisation_energy_eV": 6.72, "bare_electron_affinity_eV": 4.36}, "film": {"formula": "YFeO3", "space_group": "Pnma", "lattice_lengths_A": [5.588, 7.568, 5.253], "face": "(001)", "cells_in_the_ending": 1, "outer_planes_before_relaxing": "O₂, O at 0.4 Å, Y₂Fe₂ at 1.0 Å, O at 1.6 Å", "on_the_relaxed_bare_face": "each element's outermost atom lies at a depth of 0.0 Å for O, 0.7 Å for Y and 0.9 Å for Fe", "space_group_note": "The group is that without the spins. The cell was relaxed in a magnetic order of lower symmetry.", "note": "The lattice lengths are the unstrained crystal's, and the bare levels the strained film's.", "hse06_gap_eV": 3.63, "r2scan_rvv10_gap_without_spin_orbit_coupling_eV": 1.64, "spin_orbit_coupling_included": false, "bare_ionisation_energy_eV": 6.44, "bare_electron_affinity_eV": 2.81}, "fit": "1 cell of YFeO₃(001) on 2 of AgCl(110), with [100] along [001], in 42.8 Å² and 138 atoms; the film is strained by +2.8% and −1.5% in the plane and −0.5% along its normal", "values": {"valence_offset_eV": -0.39, "conduction_offset_eV": 0.89, "work_of_separation_J_per_m2": 1.2, "shortest_distance_across_A": 2.26, "interface_dipole_eV": -0.67, "alignment": "straddling (type I), with the lower conduction edge in AgCl and the higher valence edge in AgCl"}, "standard_errors": {}, "definitions": {"valence_offset_eV": "The film's valence edge less the substrate's.", "conduction_offset_eV": "The film's conduction edge less the substrate's.", "work_of_separation_J_per_m2": "The energy to part the interface into two relaxed slabs, with the film still strained.", "shortest_distance_across_A": "The shortest distance between an atom of the substrate and one of the film.", "interface_dipole_eV": "How far joining raises the film's levels against the substrate's, from where a common vacuum level puts them."}, "search": ["the learned potential PET-MAD, with D3's dispersion, relaxed 32 placings, and has a work of separation of 1.25 J/m² for this one", "AgCl ends, before relaxing and in one cell of its face, in AgCl, AgCl at 1.9 Å", "YFeO₃ ends, before relaxing and in one cell of its face, in O₂, O at 0.4 Å, Y₂Fe₂ at 1.0 Å, O at 1.6 Å", "the potential has no spin, and was given Ga in place of Fe"], "other_endings": [], "bonding": "shortest distance across 2.26 Å (O–Ag, the film's atom first); contacts within 1.17 times their covalent radii and 0.7 Å of both atoms' shortest: O–Ag 4.7 per nm² at 2.26–2.43 Å, Y–Cl 4.7 per nm² at 2.72–2.79 Å, Fe–Ag 2.3 per nm² at 3.06 Å", "magnetism": ["bulk YFeO₃ is antiferromagnetic, with 4.0 µB on Fe, which came lowest from 4 collinear starts in VASP's r²SCAN before it was relaxed, by 82 meV for each magnetic atom; longer and non-collinear orders weren't tried, and the real crystal's may differ", "in our DFT code's spheres, which differ from VASP's, its magnetic atoms nearest the interface have 3.6 µB on Fe, against 3.6 µB on Fe at the bare face; inside the slab they have 3.8 µB on Fe", "YFeO₃'s cells are counted as magnetic ones, and its slab's moments needn't cancel", "YFeO₃'s edges leave out spin–orbit coupling", "with spins started as in the bulk, the joined cell has 0.0 µB, and its parts 0.0"], "moments_of_the_structures_atoms_bohr_magnetons": [-0.0, -0.0, -0.0, -0.0, -0.0, 0.0, 0.0, -0.0, 0.0, -0.0, 0.0, -0.0, 0.0, 0.0, 0.0, -0.0, -0.0, 0.0, 0.0, -0.0, 0.0, 0.0, 0.01, -0.0, -0.0, -0.0, -0.0, -0.0, -0.0, 0.0, 0.0, 0.0, 0.0, -0.0, 0.0, -0.0, 0.0, -0.0, -0.0, 0.0, 0.0, 0.0, 0.0, 0.0, -0.0, -0.0, -0.01, -0.0, -0.18, 0.17, -0.0, 0.0, 3.62, -3.62, -0.0, 0.0, 0.03, -0.03, -0.07, 0.06, 0.0, 0.0, -3.74, 3.74, 0.0, 0.0, -0.0, 0.0, -0.0, -0.01, 0.0, -0.0, 3.78, -3.78, -0.0, 0.0, 0.01, -0.01, -0.01, 0.01, -0.0, 0.0, -3.79, 3.79, 0.0, -0.0, -0.0, 0.01, 0.01, -0.01, 0.0, -0.0, 3.79, -3.79, -0.0, 0.0, 0.01, -0.01, -0.01, 0.01, -0.0, 0.0, -3.79, 3.79, 0.0, -0.0, -0.01, 0.01, 0.0, -0.01, 0.0, -0.0, 3.79, -3.79, -0.0, 0.0, -0.0, -0.0, -0.0, -0.01, -0.01, -0.0, -3.77, 3.77, 0.0, 0.0, -0.08, 0.08, 0.02, -0.02, 0.0, -0.0, 3.62, -3.65, 0.0, -0.0, -0.15, 0.18], "structure": {"cell_A": [[0.0, 5.502, 0.0], [-7.781, 0.0, 0.0], [0.0, 0.0, 60.48]], "symbols": "Ag Cl Ag Cl Ag Cl Ag Cl Ag Cl Ag Cl Ag Cl Ag Cl Ag Cl Ag Cl Ag Cl Ag Cl Ag Cl Ag Cl Ag Cl Ag Cl Ag Cl Ag Cl Ag Cl Ag Cl Ag Cl Ag Cl Ag Cl Ag Cl O O O Y Fe Fe Y O O O O O O Y Fe Fe Y O O O O O O Y Fe Fe Y O O O O O O Y Fe Fe Y O O O O O O Y Fe Fe Y O O O O O O Y Fe Fe Y O O O O O O Y Fe Fe Y O O O O O O Y Fe Fe Y O O O O O O Y Fe Fe Y O O O", "substrate_atoms": 48, "positions_from_the_learned_potential_A": [[-1.95, 2.77, 7.65], [-1.94, 0.02, 7.32], [-3.88, 0.02, 9.21], [-3.89, 2.77, 9.44], [-1.95, 2.75, 11.39], [-1.94, 0.01, 11.3], [-3.89, 0.0, 13.29], [-3.89, 2.75, 13.29], [-1.95, 2.75, 15.23], [-1.95, 0.0, 15.23], [-3.89, 0.0, 17.18], [-3.89, 2.75, 17.18], [-1.95, 2.75, 19.12], [-1.95, 0.0, 19.12], [-3.89, 0.0, 21.07], [-3.89, 2.75, 21.07], [-1.95, 2.75, 23.01], [-1.95, 0.0, 23.01], [-4.02, 0.19, 24.95], [-3.83, 2.93, 24.96], [-1.6, 3.16, 26.94], [-2.19, 0.36, 26.88], [-4.21, 0.47, 28.8], [-3.54, 3.11, 28.77], [-5.84, 2.77, 7.65], [-5.83, 0.02, 7.32], [-7.77, 0.02, 9.21], [-0.0, 2.77, 9.44], [-5.84, 2.75, 11.39], [-5.83, 0.01, 11.3], [0.0, 0.0, 13.29], [0.0, 2.75, 13.29], [-5.84, 2.75, 15.23], [-5.84, 0.0, 15.23], [0.0, 0.0, 17.18], [0.0, 2.75, 17.18], [-5.84, 2.75, 19.12], [-5.84, 0.0, 19.12], [0.0, 0.0, 21.07], [0.0, 2.75, 21.07], [-5.84, 2.75, 23.01], [-5.84, 0.0, 23.01], [-0.17, 5.33, 25.02], [-7.71, 2.61, 24.98], [-5.55, 2.46, 26.94], [-6.01, 5.25, 26.9], [-0.23, 5.18, 28.64], [-7.43, 2.35, 28.89], [-1.73, 2.76, 53.16], [-5.25, 2.77, 53.15], [-7.38, 1.11, 52.65], [-3.49, 3.84, 52.41], [-5.46, 1.12, 52.23], [-1.52, 1.12, 52.24], [-7.38, 3.36, 52.34], [-3.5, 0.66, 52.03], [-1.15, 4.85, 51.35], [-5.84, 4.85, 51.34], [-1.18, 2.05, 50.6], [-5.81, 2.06, 50.59], [-3.49, 3.5, 50.27], [-7.38, 0.61, 49.88], [-5.45, 3.75, 49.72], [-1.54, 3.74, 49.72], [-3.5, 1.32, 49.61], [-7.39, 3.94, 49.18], [-2.02, 5.36, 48.69], [-4.98, 5.37, 48.69], [-1.99, 2.61, 48.14], [-5.0, 2.65, 48.12], [-7.38, 1.17, 47.68], [-3.5, 4.08, 47.22], [-5.44, 0.97, 47.12], [-1.55, 0.97, 47.12], [-7.39, 3.36, 47.01], [-3.51, 0.77, 46.55], [-1.12, 4.83, 46.1], [-5.89, 4.79, 46.11], [-1.12, 2.08, 45.52], [-5.88, 2.04, 45.51], [-3.51, 3.52, 45.07], [-7.39, 0.61, 44.61], [-5.44, 3.72, 44.51], [-1.55, 3.72, 44.51], [-3.5, 1.33, 44.4], [-7.38, 3.91, 43.94], [-1.99, 5.37, 43.49], [-5.0, 5.4, 43.5], [-1.99, 2.61, 42.91], [-5.0, 2.65, 42.9], [-7.38, 1.17, 42.46], [-3.5, 4.08, 42.0], [-5.44, 0.97, 41.89], [-1.55, 0.97, 41.89], [-7.39, 3.36, 41.79], [-3.51, 0.77, 41.32], [-1.12, 4.83, 40.88], [-5.89, 4.79, 40.88], [-1.12, 2.08, 40.29], [-5.88, 2.04, 40.28], [-3.51, 3.52, 39.84], [-7.39, 0.61, 39.38], [-5.44, 3.72, 39.28], [-1.55, 3.72, 39.28], [-3.5, 1.33, 39.17], [-7.38, 3.91, 38.71], [-1.99, 5.37, 38.26], [-5.0, 5.4, 38.27], [-1.99, 2.61, 37.68], [-5.0, 2.65, 37.67], [-7.38, 1.17, 37.23], [-3.5, 4.08, 36.77], [-5.44, 0.97, 36.66], [-1.55, 0.97, 36.66], [-7.39, 3.36, 36.56], [-3.51, 0.77, 36.1], [-1.12, 4.8, 35.69], [-5.89, 4.81, 35.69], [-1.12, 2.08, 35.08], [-5.89, 2.08, 35.08], [-3.51, 3.5, 34.59], [-7.39, 0.61, 34.21], [-5.44, 3.72, 34.08], [-1.56, 3.72, 34.06], [-3.5, 1.33, 33.94], [-7.39, 3.94, 33.54], [-1.92, 5.41, 33.21], [-5.09, 5.42, 33.22], [-1.96, 2.64, 32.4], [-5.06, 2.65, 32.36], [-7.4, 1.27, 31.95], [-3.48, 4.03, 31.31], [-5.46, 0.87, 31.62], [-1.55, 0.87, 31.6], [-7.33, 3.56, 31.37], [-3.48, 0.78, 31.12], [-1.26, 4.79, 30.61], [-5.68, 4.84, 30.57]], "relaxed_positions_A": [[-1.95, 2.77, 7.65], [-1.94, 0.02, 7.32], [-3.88, 0.02, 9.21], [-3.89, 2.77, 9.44], [-1.95, 2.75, 11.39], [-1.94, 0.01, 11.3], [-3.89, 0.0, 13.29], [-3.89, 2.75, 13.29], [-1.95, 2.75, 15.23], [-1.95, 0.0, 15.23], [-3.89, 0.0, 17.18], [-3.89, 2.75, 17.18], [-1.95, 2.75, 19.12], [-1.95, 0.0, 19.12], [-3.89, 0.0, 21.07], [-3.89, 2.75, 21.07], [-1.95, 2.75, 23.01], [-1.95, 0.0, 23.01], [-4.01, 0.17, 24.95], [-3.84, 2.91, 24.95], [-1.61, 3.15, 26.94], [-2.18, 0.34, 26.87], [-4.24, 0.47, 28.79], [-3.55, 3.1, 28.74], [-5.84, 2.77, 7.65], [-5.83, 0.02, 7.32], [-7.77, 0.02, 9.21], [-0.0, 2.77, 9.44], [-5.84, 2.75, 11.39], [-5.83, 0.01, 11.3], [0.0, 0.0, 13.29], [0.0, 2.75, 13.29], [-5.84, 2.75, 15.23], [-5.84, 0.0, 15.23], [0.0, 0.0, 17.18], [0.0, 2.75, 17.18], [-5.84, 2.75, 19.12], [-5.84, 0.0, 19.12], [0.0, 0.0, 21.07], [0.0, 2.75, 21.07], [-5.84, 2.75, 23.01], [-5.84, 0.0, 23.01], [-0.15, 5.35, 25.0], [-7.72, 2.62, 24.97], [-5.57, 2.48, 26.93], [-6.01, 5.25, 26.9], [-0.26, 5.19, 28.65], [-7.45, 2.34, 28.85], [-1.73, 2.77, 53.18], [-5.25, 2.78, 53.17], [-7.38, 1.13, 52.68], [-3.49, 3.85, 52.43], [-5.46, 1.13, 52.26], [-1.52, 1.13, 52.26], [-7.38, 3.38, 52.37], [-3.49, 0.67, 52.06], [-1.15, 4.86, 51.37], [-5.84, 4.86, 51.36], [-1.18, 2.07, 50.62], [-5.8, 2.07, 50.62], [-3.49, 3.51, 50.3], [-7.38, 0.62, 49.91], [-5.45, 3.76, 49.74], [-1.54, 3.76, 49.74], [-3.49, 1.33, 49.63], [-7.39, 3.96, 49.21], [-2.01, 5.37, 48.71], [-4.98, 5.39, 48.72], [-1.99, 2.63, 48.16], [-5.0, 2.66, 48.15], [-7.38, 1.18, 47.71], [-3.5, 4.1, 47.25], [-5.44, 0.98, 47.14], [-1.55, 0.98, 47.14], [-7.39, 3.37, 47.04], [-3.51, 0.78, 46.58], [-1.12, 4.84, 46.13], [-5.88, 4.8, 46.14], [-1.12, 2.09, 45.55], [-5.88, 2.05, 45.54], [-3.51, 3.54, 45.1], [-7.39, 0.62, 44.63], [-5.44, 3.73, 44.53], [-1.55, 3.73, 44.53], [-3.49, 1.35, 44.42], [-7.38, 3.93, 43.96], [-1.98, 5.38, 43.51], [-5.0, 5.42, 43.52], [-1.99, 2.63, 42.93], [-5.0, 2.66, 42.92], [-7.38, 1.18, 42.48], [-3.5, 4.1, 42.02], [-5.44, 0.98, 41.92], [-1.55, 0.98, 41.92], [-7.39, 3.37, 41.81], [-3.51, 0.78, 41.35], [-1.12, 4.84, 40.9], [-5.88, 4.8, 40.91], [-1.12, 2.09, 40.32], [-5.88, 2.05, 40.31], [-3.51, 3.54, 39.87], [-7.39, 0.62, 39.41], [-5.44, 3.73, 39.3], [-1.55, 3.73, 39.3], [-3.49, 1.35, 39.2], [-7.38, 3.93, 38.74], [-1.98, 5.38, 38.29], [-5.0, 5.42, 38.3], [-1.99, 2.63, 37.71], [-5.0, 2.66, 37.7], [-7.38, 1.18, 37.26], [-3.5, 4.1, 36.8], [-5.44, 0.98, 36.69], [-1.55, 0.98, 36.69], [-7.39, 3.37, 36.58], [-3.51, 0.78, 36.12], [-1.1, 4.81, 35.69], [-5.9, 4.81, 35.7], [-1.1, 2.08, 35.09], [-5.9, 2.08, 35.08], [-3.5, 3.52, 34.63], [-7.39, 0.62, 34.19], [-5.43, 3.72, 34.08], [-1.56, 3.72, 34.06], [-3.5, 1.36, 33.96], [-7.39, 3.96, 33.52], [-1.91, 5.44, 33.2], [-5.09, 5.46, 33.21], [-1.99, 2.65, 32.41], [-5.02, 2.67, 32.38], [-7.39, 1.27, 31.94], [-3.48, 4.01, 31.3], [-5.44, 0.86, 31.58], [-1.55, 0.86, 31.57], [-7.32, 3.53, 31.38], [-3.48, 0.77, 31.08], [-1.26, 4.73, 30.62], [-5.66, 4.78, 30.58]], "largest_force_eV_per_A": 0.027}, "run_times": ["structure search with the learned potential PET-MAD and D3 (138 atoms): 227 s on 16 vCPUs (AMD EPYC).", "r²SCAN+rVV10 potentials and edges of a bulk crystal in our DFT code, 2 runs (2 to 20 atoms): 7 to 20 s each on 16 vCPUs (Intel Xeon).", "HSE06 band edges of a bulk crystal in our DFT code, 2 runs (2 to 20 atoms): 9 to 21 s each on 16 vCPUs (AMD EPYC, Intel Xeon).", "r²SCAN+rVV10 relaxation of a slab in our DFT code, 3 runs (48 to 138 atoms): 49 to 709 s each on 16 vCPUs (AMD EPYC, Intel Xeon).", "r²SCAN+rVV10 single point of a slab in our DFT code (138 atoms): 417 s on 60 vCPUs (AMD EPYC).", "r²SCAN+rVV10 single point of a slab in our DFT code, 2 runs (48 to 90 atoms): 42 to 144 s each on 16 vCPUs (Intel Xeon)."]}